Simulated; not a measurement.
{"formula": "Ba4Rh3O10", "space_group": "P2_1/c", "property": "magnetic ground state among collinear orders", "method": {"name": "r²SCAN", "program": "dft", "known_error": "On oxides and halides that come out as metals without a U in our tests, it told rightly whether a magnet has a net moment or is an antiferromagnet in 25 of 44, and gave moments to 32 of 38 that have no magnetic order. Its competing phases and elements may have used any of our builds. Put on one zero, their energies agreed within 0.13 meV per atom in nine of ten, but about one magnetic run in fifty ended in another state."}, "notes": ["The moments are spins alone, and a site's is that within a sphere whose radius is about 0.4 of its atom's shortest bond. That holds only a third to three quarters of a 4d or 5d ion's spin.", "A label such as Rh1 counts that element's sites, in the structure's order.", "Without a U, r²SCAN can turn an insulating oxide or halide with moments into a metal.", "r²SCAN can give a metal moments that are too large, or that the real one lacks, and can choose the wrong order."], "caution": "Some of these results are doubtful; see the notes after them.", "structure": {"cell": {"a": 7.256, "b": 13.183, "c": 5.74, "beta": 112.28}, "sites": [["Ba", "4e", 0.0713, 0.1392, 0.5246], ["Ba", "4e", 0.4763, 0.1052, 0.2296], ["Rh", "2a", 0, 0, 0], ["Rh", "4e", 0.2544, 0.6518, 0.6458], ["O", "4e", 0.0624, 0.1505, 0.0088], ["O", "4e", 0.2169, 0.5441, 0.3795], ["O", "4e", 0.2114, 0.5301, 0.8349], ["O", "4e", 0.2552, 0.7285, 0.9499], ["O", "4e", 0.4599, 0.1408, 0.7179]], "relaxed_in": "r²SCAN", "starting_structure": "a guess, made by putting other elements into another crystal's structure, and relaxing or resizing it with learned potentials"}, "values": {"magnetic_order": "ferromagnetic", "kind_of_order_is_decided_in_this_method": false, "net_moment_μB_per_formula_unit": 3.0, "magnetisation_T": 0.14, "site_moments_μB": {"Rh1": 0.42, "Rh2": 0.58, "O1": 0.05, "O3": 0.1, "O4": 0.15, "O5": 0.14}, "spin_polarisation_at_fermi_level_percent": -100, "whole_band_gap_of_the_insulating_spin_eV": 1.79, "list_of_orders": [{"order": "parallel spins", "energy_meV_per_magnetic_atom": 0}, {"order": "spins opposed in none of the Rh1–Rh2 pairs at 2.63 Å, none of the Rh2–Rh2 pairs at 3.87 Å and all at 5.85 Å", "energy_meV_per_magnetic_atom": 0.6}, {"order": "spins opposed in none of the Rh1–Rh2 pairs at 2.63 Å, half of the Rh2–Rh2 pairs at 3.87 Å and all at 5.85 Å", "energy_meV_per_magnetic_atom": 12.9}, {"order": "spins opposed in none of the Rh1–Rh2 pairs at 2.63 Å, all of the Rh2–Rh2 pairs at 3.87 Å and all at 5.85 Å", "energy_meV_per_magnetic_atom": 24}]}, "ground_state": {"method": "r²SCAN", "program": "dft", "energy_above_hull_meV_per_atom": 0}, "notes_on_the_results": {"notes": ["By their coarse meshes of k-points, the list's energies can be several meV off.", "The polarisation is averaged over about 0.1 eV, and is negative since it favours the minority spin.", "The magnetic order is undecided, since the lowest states are too close to rank with confidence. One of them has opposed spins and no net moment, and the values are for another. The pairs that O bridges at over 140° are Rh–O–Rh at 3.87 Å (156°).", "This is the lowest state found from 23 collinear starts. The list's distances and energies, per Rh, are from rougher runs with fewer k-points, on the structure relaxed from parallel spins. With the full k-points, and relaxed only where that promised a gain, the best other state lies 0.6 meV per Rh higher. The list leaves out further states, from +14.2 up.", "It is a half-metal, with its gap in the majority spin.", "The ground state leaves out spin–orbit coupling, which is strong on Rh, and can change or remove the moments, and with them the order and any gap."]}}